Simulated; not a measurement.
{"material": "amorphous Al₅₂Si₄₈ oxynitride with 38% N", "family": "silicate, aluminate and oxynitride glasses", "design": {"Al": 52, "Mg": 0, "Sr": 0, "La": 0, "Y": 0, "Sc": 0, "Ta": 0, "Ti": 0, "nitrogen": 38}, "nominal_atomic_percent": {"Al": 21.12, "Si": 19.5, "O": 36.82, "N": 22.57}, "method": "One small cell of this glass, which a learned potential quenched from the melt. r²SCAN in the DFT code relaxed the atoms without spin, in a cell whose volume the potential had set, and HSE06 was run on the result. A gap lies between a cell's highest filled and lowest empty levels at Γ, so tail and defect states count. The formation energy is from the elements' crystals and O₂ and N₂ molecules, with no correction. The quench is many orders of magnitude faster than any real melt's, and the glass has no hydrogen or pores, so a deposited film may be denser or lighter. This composition may crystallise, unmix or lose nitrogen when it is really melted.", "check_against_measurements": "None of these values has been checked against measurements.", "atoms_in_the_cell": {"Al": 16, "N": 18, "O": 29, "Si": 16}, "shows_crystalline_order": false, "formation_energy_ev_per_atom": -2.217, "r2scan_gap_ev": 3.222, "hse06_gap_ev": 4.134, "relaxation": {"converged": true, "steps": 5, "energy_change_ev": -0.089, "largest_force_left_ev_per_angstrom": 0.053}, "structure_from_the_learned_potential": {"cubic_cell_side_angstrom": 9.813, "positions_angstrom": {"Al": [[7.072, 5.188, 0.364], [5.532, 7.318, 0.089], [8.313, 3.909, 7.032], [4.433, 9.714, 1.812], [0.845, 0.891, 8.868], [1.874, 4.272, 6.046], [9.308, 9.013, 6.383], [3.26, 9.25, 9.274], [3.346, 7.329, 6.694], [1.288, 6.271, 3.204], [6.88, 0.756, 6.706], [0.014, 1.863, 6.001], [9.253, 3.158, 0.38], [7.705, 9.38, 3.983], [3.724, 2.392, 4.29], [6.61, 2.778, 9.007]], "N": [[7.349, 5.312, 5.917], [1.758, 2.508, 4.77], [9.756, 2.952, 2.388], [2.725, 5.792, 2.136], [6.892, 6.565, 8.713], [5.093, 3.251, 5.323], [7.452, 7.501, 3.969], [7.734, 9.068, 7.339], [3.273, 3.699, 0.237], [3.086, 3.278, 7.247], [5.281, 5.666, 3.828], [0.799, 2.712, 9.087], [4.009, 3.467, 2.847], [0.199, 0.001, 0.569], [5.881, 4.144, 7.801], [9.493, 5.496, 3.802], [5.139, 8.458, 3.011], [2.459, 8.124, 8.136]], "O": [[8.109, 3.938, 8.858], [8.995, 0.349, 5.0], [1.895, 6.033, 6.887], [7.917, 1.694, 0.136], [1.306, 0.604, 2.957], [6.376, 6.533, 1.49], [4.774, 1.496, 1.172], [6.228, 0.105, 5.091], [8.031, 2.178, 6.583], [1.552, 5.831, 9.525], [2.525, 5.274, 4.554], [4.885, 8.927, 0.105], [0.162, 3.713, 6.415], [0.879, 7.881, 2.616], [0.488, 0.533, 7.151], [4.054, 0.752, 3.74], [9.563, 7.34, 8.373], [9.504, 7.424, 5.675], [7.669, 8.677, 0.171], [7.853, 0.231, 2.392], [4.213, 6.214, 9.713], [7.364, 3.829, 3.657], [3.804, 8.554, 5.52], [8.457, 4.675, 1.32], [2.742, 9.242, 1.222], [5.971, 3.704, 0.673], [4.879, 6.521, 6.827], [5.649, 1.697, 7.722], [2.704, 1.085, 8.88]], "Si": [[2.467, 2.821, 8.809], [1.204, 9.24, 1.834], [8.77, 4.26, 2.902], [2.947, 5.408, 0.494], [4.765, 9.276, 4.473], [4.79, 3.137, 7.004], [6.067, 7.026, 3.079], [6.196, 4.431, 4.66], [8.007, 7.946, 8.546], [8.324, 0.215, 0.861], [1.344, 6.854, 8.268], [3.695, 5.074, 3.333], [4.501, 3.071, 1.28], [8.497, 6.474, 4.836], [1.02, 2.121, 3.319], [6.172, 5.734, 7.317]]}}, "structure_relaxed_by_dft": {"cubic_cell_side_angstrom": 9.813, "positions_angstrom": {"Al": [[7.07, 5.173, 0.359], [5.522, 7.315, 0.079], [8.27, 3.881, 7.015], [4.441, 9.696, 1.799], [0.853, 0.9, 8.865], [1.86, 4.258, 6.039], [9.318, 9.027, 6.374], [3.259, 9.247, 9.263], [3.337, 7.313, 6.695], [1.292, 6.316, 3.199], [6.864, 0.736, 6.711], [9.81, 1.86, 6.003], [9.26, 3.166, 0.392], [7.7, 9.38, 3.97], [3.727, 2.39, 4.303], [6.613, 2.758, 9.02]], "N": [[7.342, 5.31, 5.922], [1.762, 2.544, 4.776], [9.754, 2.966, 2.386], [2.727, 5.82, 2.134], [6.884, 6.561, 8.713], [5.107, 3.243, 5.333], [7.445, 7.501, 3.97], [7.746, 9.056, 7.332], [3.297, 3.703, 0.242], [3.089, 3.279, 7.257], [5.269, 5.658, 3.821], [0.811, 2.709, 9.117], [3.959, 3.464, 2.856], [0.207, 9.802, 0.551], [5.882, 4.138, 7.833], [9.506, 5.517, 3.806], [5.136, 8.458, 3.0], [2.45, 8.115, 8.131]], "O": [[8.11, 3.923, 8.862], [9.007, 0.339, 4.982], [1.88, 6.017, 6.899], [7.92, 1.666, 0.116], [1.376, 0.687, 2.89], [6.359, 6.529, 1.487], [4.765, 1.486, 1.175], [6.223, 0.086, 5.091], [8.014, 2.151, 6.573], [1.557, 5.81, 9.524], [2.537, 5.286, 4.566], [4.893, 8.933, 0.077], [0.135, 3.696, 6.409], [0.881, 7.946, 2.669], [0.485, 0.535, 7.149], [4.046, 0.749, 3.764], [9.563, 7.325, 8.38], [9.506, 7.431, 5.679], [7.668, 8.666, 0.17], [7.864, 0.231, 2.383], [4.204, 6.224, 9.7], [7.368, 3.864, 3.642], [3.806, 8.539, 5.517], [8.482, 4.701, 1.312], [2.755, 9.209, 1.213], [5.982, 3.687, 0.7], [4.864, 6.496, 6.823], [5.637, 1.696, 7.725], [2.707, 1.086, 8.889]], "Si": [[2.475, 2.82, 8.828], [1.225, 9.269, 1.826], [8.785, 4.283, 2.902], [2.953, 5.414, 0.492], [4.758, 9.269, 4.464], [4.79, 3.142, 7.012], [6.062, 7.026, 3.085], [6.195, 4.435, 4.659], [8.01, 7.935, 8.546], [8.336, 0.199, 0.856], [1.345, 6.842, 8.275], [3.672, 5.08, 3.337], [4.492, 3.06, 1.302], [8.499, 6.487, 4.838], [1.047, 2.17, 3.312], [6.154, 5.728, 7.326]]}}, "run_times": ["a learned potential's quench at 7 K/ps in LAMMPS, 4 melts to a run, 4 runs (399 to 401 atoms): 3,139 to 5,507 s each on 4 vCPUs (AMD EPYC, Intel Xeon).", "a learned potential's quench of 6 small cells in LAMMPS (79 atoms): 270 s on 4 vCPUs (AMD EPYC).", "r²SCAN relaxation, 6 runs (79 to 81 atoms): 10 to 34 s each on 16 vCPUs (AMD EPYC).", "r²SCAN single point, 6 runs (79 to 81 atoms): 4 to 7 s each on 16 vCPUs (AMD EPYC, Intel Xeon).", "HSE06 single point, 6 runs (79 to 81 atoms): 10 to 16 s each on 16 vCPUs (AMD EPYC, Intel Xeon)."]}